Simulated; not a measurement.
{"reaction": "RhCl(PF3)2 + SiH3N(CH3)2 → Rh(N(CH3)2)(PF3)2 + SiH3Cl", "what": "Exchange of ligands in the gas: Cl on Rh changes places with N(CH3)2 on the Si of SiH3N(CH3)2.", "about": "One reaction of two uncharged molecules in the gas. The first is a precursor for atomic layer or chemical vapour deposition, a fragment of one or the product of its earlier exchanges, and the other a co-reactant, etchant, by-product or radical that it may meet. Such reactions run where doses overlap, and are only analogues of those on a surface. The reaction was listed by rule, so the same pair may react faster in another way, and its molecules may never have been made. Each is taken as a monomer, though some, such as BH3 and many of Al's, dimerise. Formulas show which atoms are joined, and no multiple bonds.", "method": {"program": "PySCF 2.15.1, in Gaussian basis sets with density fitting. Elements beyond Kr have scalar-relativistic core potentials, and lighter ones no relativity.", "search": "The learned potential OrbMol-v2 searched each molecule's shapes, conformers and spins. It sought the path from random guesses with the bonds half made, and by drawing the free molecules together, and followed each saddle down on both sides. Isomers of one complex are taken to interconvert freely.", "structures": "The lowest few forms of each molecule and the lowest path's saddles were relaxed in ωB97X-D3(BJ), in def2-TZVP with def2-SVP on C and H. So were that path's intermediates, and the reactants' complex and the deepest one where the potential binds them by over 34 kJ/mol, in one whole spin. That functional also gave the harmonic vibrations (by finite differences), the dipoles, the Mayer bond orders and the Hirshfeld charges, whose free atoms are spherical, spin-restricted Hartree–Fock ones.", "energies": "Single points on those structures in def2-TZVPD, with no counterpoise correction. ωB97M-V is the main method, and each molecule has the spin that is lowest in it. Open shells are unrestricted, and so is a singlet saddle, pair's complex or molecule with a partly filled d shell, where ωB97X-D3(BJ) finds that lower. Those states were tested for stability only in that functional, from which the others start. The d⁰ molecules of Cr, Ru and Os were tested too, unless a doubt says otherwise, but are taken as open shells only where all four functionals prefer that by 8 kJ/mol or more, since exact exchange favours it. Other singlet molecules are restricted and untested. r²SCAN has no exact exchange, and usually puts barriers too low. Spin–orbit coupling is left out, but for the levels of free O, OH and halogen atoms, which are from separate first-order PBE0 runs in our DFT code.", "thermal_terms": "Ideal gases at 1 bar, of rigid rotors with unscaled harmonic vibrations, each in one conformer. The entropy of modes under about 100 cm⁻¹ is damped by Grimme's formula. All the methods share these terms.", "rates": "Transition-state theory from the free reactants over each saddle, with Eckart's tunnelling. That is in series with their meeting, as hard spheres 5 Å across, and with the products' parting, by detailed balance with such a meeting (or for a single product, with its falling apart at kT/h). They're forward rates, in the limit of high pressure, with any complex in a steady state. An error of 10 kJ/mol changes one eightfold at 300 °C. The shared entropies' error can be tenfold too, and isn't in the spread."}, "known_errors": ["Against measurements on small molecules, ωB97M-V missed three of our five marks. Its reaction enthalpies are off by 7 kJ/mol on average (8%) in 27 cases with no transition metal, which passed, and by 20 (24%) in 14 with one, which missed. Its 16 rates of abstraction are off threefold on average, which passed. Its 12 other rates are off twentyfold, and their changes between like cases by 106%, which missed. The worst are its only two of transition metals: Ti(NMe2)4 with NH3 is ten million times too slow, for no known reason, and Fe(CO)4 with H2, which changes spin, 20,000 times too fast. Its 20 activation energies are off by 7 kJ/mol (42%), which missed. In that order CCSD(T), which lacks that Ti case, is off by 6%, 16%, elevenfold, eightfold and 21%. Four more cases have no calculated rate. Nearly all the rates are of silanes and germanes, and none is of Mo, W, Ru, Rh or Ir, nor of an exchange between centres, a silylation, an addition to an oxo or a transfer of O.", "In 47 random cases with a rate, most of them small, a separate search from other random starts gave one over ten times higher in 1 (2%), by 300,000 times, and over ten times lower in 2.", "DFT refines only the potential's lowest saddle for a stage, unless that fails. "], "molecules": {"RhCl(PF3)2": {"spin": "singlet", "reacting_bonds": ["Rh–Cl 2.26 Å, order 0.86"], "charges_e": ["Rh +0.13"], "dipole_D": 2.99, "symmetry_number": 1}, "SiH3N(CH3)2": {"spin": "singlet", "reacting_bonds": ["Si–N 1.72 Å, order 1.11"], "charges_e": ["Si +0.34"], "dipole_D": 1.06, "symmetry_number": 1}, "Rh(N(CH3)2)(PF3)2": {"spin": "singlet", "reacting_bonds": ["Rh–N 1.91 Å, order 0.93"], "charges_e": ["Rh +0.11"], "dipole_D": 2.09, "symmetry_number": 1}, "SiH3Cl": {"spin": "singlet", "reacting_bonds": ["Si–Cl 2.05 Å, order 1.13"], "charges_e": ["Si +0.34"], "dipole_D": 1.34, "symmetry_number": 3}}, "reaction_enthalpy_at_298_K_kJ_mol": {"ωB97M-V": 34.1, "PW6B95-D3(BJ)": 24.6, "PBE0-D3(BJ)": 20.8, "r²SCAN-D4": 8.9, "range": "25.2 kJ/mol, 114% of their mean size", "signs": "agree"}, "of_which_zero_point_kJ_mol": -1.8, "reaction_entropy_at_298_K_J_mol_K": -19.4, "ωB97M-V_reaction_free_energy_at_1_bar_kJ_mol": {"100 °C": 41.6, "200 °C": 43.9, "300 °C": 46.2, "400 °C": 48.6}, "paths": [{"whole_spin": "singlet", "tries": 64, "path": "The lowest found. A lower one may exist.", "stages": [{"no_barrier": "On the potential the free products can fall together into the reactants' complex with no barrier. ωB97X-D3(BJ) single points at 27 places on that approach, from +5 to -187 kJ/mol over those molecules in their lowest spins, show none over 4 kJ/mol, though one between two of them wouldn't show, and that functional and basis tend to bind more than ωB97M-V does."}], "lowest_complexes_found": [{"what": "the reactants' complex", "enthalpy_over_the_free_reactants_at_298_K_kJ_mol": {"ωB97M-V": -126.2, "PW6B95-D3(BJ)": -120.0, "PBE0-D3(BJ)": -118.5, "r²SCAN-D4": -118.5, "range": "7.7 kJ/mol, 6% of their mean size", "signs": "agree"}, "entropy_at_298_K_J_mol_K": -204.9, "parting": ["Rh–Cl 2.34 Å, order 0.67", "Si–N 1.81 Å, order 0.83"], "forming": ["Rh–N 2.19 Å, order 0.33", "Si–Cl 3.06 Å, order 0.10"], "charge_on_the_first_reactants_atoms_e": -0.14}]}], "rates": {"no_saddle": "The methods enter only by the reaction's free energy, so their agreement says nothing of the rate's error.", "°C": [100, 200, 300, 400], "log10_rate_constant_cm3_per_molecule_and_s": {"ωB97M-V": [-15.4, -14.3, -13.6, -13.2], "PW6B95-D3(BJ)": [-14.0, -13.3, -12.8, -12.4], "PBE0-D3(BJ)": [-13.5, -12.9, -12.4, -12.1], "r²SCAN-D4": [-11.8, -11.5, -11.4, -11.2], "range": [3.6, 2.8, 2.2, 2.0]}, "ωB97M-V_log10_chance_per_collision": [-5.8, -4.8, -4.2, -3.7], "ωB97M-V_limited_at_300_°C_by": "the products' parting, so this is only a ceiling, and the need to line up can make the real rate far lower"}, "run_times": ["search over shapes, conformers and spins, with the learned potential OrbMol-v2, 4 runs (5 to 18 atoms): 12 to 47 s each on 4 vCPUs (AMD EPYC, Intel Xeon).", "ωB97X-D3(BJ) relaxations and vibrations, and single points in four functionals, in PySCF, 2 runs (10 to 18 atoms): 1,721 to 6,175 s each on 16 vCPUs (AMD EPYC).", "ωB97X-D3(BJ) relaxations and vibrations, and single points in four functionals, in PySCF, 2 runs (5 to 13 atoms): 37 to 245 s each on 4 vCPUs (AMD EPYC).", "search for a reaction's path, with the learned potential OrbMol-v2 (23 atoms): 512 s on 16 vCPUs (AMD EPYC).", "ωB97X-D3(BJ) single points along a path, in PySCF (23 atoms): 2,461 s on 32 vCPUs (AMD EPYC).", "ωB97X-D3(BJ) relaxation of a complex, its vibrations, and single points in four functionals, in PySCF (23 atoms): 3,948 s on 32 vCPUs (AMD EPYC)."]}